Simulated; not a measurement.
{"formula": "Sc7Ag2Te2", "space_group": "Imm2", "property": "magnetic ground state among collinear orders", "method": {"name": "r²SCAN", "program": "dft", "known_error": "On metals with no moment on V to Ni or in an f shell in our tests, it told rightly whether a magnet has a net moment or is an antiferromagnet in 4 of 7, gave moments to 7 of 18 that have no magnetic order, and made weak magnets' moments several times too large. Its competing phases and elements may have used any of our builds. Put on one zero, their energies agreed within 0.13 meV per atom in nine of ten, but about one magnetic run in fifty ended in another state."}, "notes": ["The moments are spins alone, and a site's is that within a sphere whose radius is about 0.4 of its atom's shortest bond.", "A label such as Sc1 counts that element's sites, in the structure's order.", "The values with spin–orbit coupling rest on a further run, with no atom moved and the spins started along c. All the others leave it out.", "The polarisation is averaged over about 0.1 eV."], "caution": "Some of these results are doubtful; see the notes after them.", "values": {"magnetic_order": "ferromagnetic", "kind_of_order_is_decided_in_this_method": true, "net_moment_μB_per_formula_unit": 2.43, "magnetisation_T": 0.11, "site_moments_μB": {"Sc1": 0.17, "Sc2": 0.28, "Sc3": 0.16, "Sc4": 0.13}, "spin_polarisation_at_fermi_level_percent": 16, "with_spin_orbit": {"sizes_of_spin_moments_μB": {"Sc": {"from": 0.11, "to": 0.26}}, "net_spin_moment_μB_per_formula_unit": 2.11}, "without_it_on_the_same_k_points": {"sizes_of_spin_moments_μB": {"Sc": {"from": 0.11, "to": 0.26}}, "net_spin_moment_μB_per_formula_unit": 2.11}, "list_of_orders": [{"order": "parallel spins", "energy_meV_per_magnetic_atom": 0}, {"order": "no moments", "energy_meV_per_magnetic_atom": 9.8}]}, "structure": {"cell": {"a": 3.893, "b": 14.423, "c": 9.145}, "sites": [["Sc", "2a", 0, 0, 0], ["Sc", "4d", 0, 0.1245, 0.4124], ["Sc", "4d", 0, 0.3147, 0.6291], ["Sc", "4d", 0, 0.3581, 0.2586], ["Ag", "4d", 0, 0.2341, 0.9336], ["Te", "2a", 0, 0, 0.6658], ["Te", "2b", 0, 0.5, 0.7596]], "relaxed_in": "r²SCAN", "starting_structure": "a guess, made by putting other elements into a structure that a learned potential had relaxed, and scaling its cell"}, "ground_state": {"method": "r²SCAN", "program": "dft", "energy_above_hull_meV_per_atom": 32}, "notes_on_the_results": {"notes": ["By their coarse meshes of k-points, the list's energies can be several meV off.", "The pairs that Te bridges at over 140° are Sc–Te–Sc at 5.67 Å (142°) and 5.71 Å (141°). DFT often gives a metal weak moments that the real one lacks, so this one's may not be real.", "This is the lowest state found from seven collinear starts. The list's distances and energies, per magnetic atom, are from rougher runs with fewer k-points, on the structure relaxed from parallel spins. With the two compared states relaxed and with the full k-points, the best other state lies 9.8 meV per magnetic atom higher. The atoms that count as magnetic here are 5/7 of the Sc."]}}